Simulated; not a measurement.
{"formula": "Ca7In10", "space_group": "R-3m", "property": "plasma frequency and Fermi velocity", "method": {"name": "r²SCAN", "program": "The DFT code and BoltzTraP2 26.3.1", "known_error": "In our tests on 28 metals, its plasma frequencies missed the measured ones by 13% in the median and were mostly too high, most of all in the magnets Fe and FeSn, at 1.7 and 2.6 times the measured."}, "notes": ["BoltzTraP2 interpolated the bands from 438 irreducible k-points. The sums over the Fermi surface are at 300 K, without spin–orbit coupling. The plasma frequency is Drude's, unscreened. All electrons are taken to have one mean free path λ, which isn't calculated. Correlations that make electrons heavier are left out."], "caution": "The crystal's structure or ground state is in some doubt; see the notes after the results.", "values": {"plasma_frequency_eV": 2.79, "rms_fermi_velocity_1e5_m_per_s": 4.48, "resistivity_times_mean_free_path_1e-16_ohm_m2": 34.3, "lowest_plasma_frequency_eV": 2.62, "highest_plasma_frequency_eV": 2.87, "resistivity_times_mean_free_path_along_best_axis_1e-16_ohm_m2": 33.6, "resistivity_times_mean_free_path_along_worst_axis_1e-16_ohm_m2": 35.8}, "structure": {"cell": {"a": 5.962, "c": 48.33}, "sites": [["Ca", "3a", 0, 0, 0], ["Ca", "6c", 0, 0, 0.1406], ["Ca", "6c", 0, 0, 0.3728], ["Ca", "6c", 0, 0, 0.4475], ["In", "6c", 0, 0, 0.205], ["In", "6c", 0, 0, 0.3085], ["In", "18h", 0.163, 0.837, 0.924]], "relaxed_in": "r²SCAN", "starting_structure": "a guess, made by putting other elements into a known structure and scaling its cell"}, "ground_state": {"method": "r²SCAN", "program": "dft", "energy_above_hull_meV_per_atom": 129, "magnetic_order": "none"}, "notes_on_the_results": {"notes": ["The plasma frequency is 2.87 eV in the ab plane and 2.62 along c, with a root mean square of 2.79. On their own k-mesh, these sums have 0.43 states per eV and atom at the Fermi level.", "The resistivity times λ is 33.6 × 10⁻¹⁶ Ω m² in the ab plane and 35.8 along c, with a harmonic mean of 34.3.", "The remaining notes are on the crystal's structure and ground state.", "The crystal's relaxation moved far from the starting structure."]}, "run_times": {"this_property": ["r²SCAN single point with band energies, 7 runs (17 atoms, 100 k-points): from 11 s (bands at 21 k-points) to 1.8 min (bands at 320 k-points) on 16 vCPUs, summing to 6.7 min.", "BoltzTraP2, band interpolation and Boltzmann transport, 4 runs (17 atoms): from 2 s (6 bands, 21 irreducible k-points) to 4 s (7 bands, 438 irreducible k-points) on 4 vCPUs (AMD EPYC), summing to 11 s.", "Together these used 1.8 vCPU-hours."]}}